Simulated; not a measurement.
{"material": "P-4m2 Ga₂AsP(001) [zincblende (100)] on I4₁/amd TiO₂(112)", "family": "junctions of semiconductors and insulators", "design": {"substrate": "TiO2 I4_1/amd", "film": "Ga2AsP", "fit": 1}, "method": "One abrupt interface between two stoichiometric slabs in vacuum, at 0 K, with the film strained to the substrate. Indices are on the axes of each space group's standard setting. Each crystal was relaxed beforehand in r²SCAN+rVV10 in VASP. The learned potential PET-MAD ranked its faces and endings, and with D3 chose the arrangement, and but for magnetic metals and some other magnets set the film's thinning and inner displacements and each slab's far face, which DFT holds as they are. r²SCAN+rVV10 in our DFT code (PAW, 480 eV, dipole correction) relaxed up to 6 Å on each side of the interface, and the same atoms of each slab alone, for up to three pairs of endings. The values are those of the pair with the highest work of separation less the cost of its two cuts, which is the potential's less what the bare slabs gain in DFT. Band edges are those of the unstrained bulk crystals in HSE06, plus any spin–orbit shift from r²SCAN in VASP, lined up by the atoms' potentials in each slab's middle, and followed to the interface along any field there.", "check_against_measurements": {"summary": "The valence offsets were compared with published measurements on 103 pairs, whatever face was measured, and the conduction offsets on 40, many of them derived from measured gaps. They were 0.91 and 0.93 eV off (root mean square). Half of the valence offsets were within 0.38 eV, but 19 missed by over 1 eV, and the worst by 3.9 eV. Sorted afterwards, those with a face that is said to be made neutral by a partly filled plane, or with a warning of a field, did no better than predicting no change, and those with a gap of over 6 eV were about 1.2 eV off. The work and the dipole are unchecked. About a fifth of the library was added after this comparison: most of its magnets, ordered alloys and semimetals, every crystal of over 24 atoms, and those with Pr, Nd or a noble gas.", "properties": {"valence offset": {"bar": "missed, with a mean error in a change of 0.92 eV, against a bar of 0.35 and 1.76 for predicting no change", "least_change_taken_as_resolved": "0.95 eV"}, "conduction offset": {"bar": "missed, with a mean error in a change of 0.70 eV, against a bar of 0.35 and 1.42 for predicting no change", "least_change_taken_as_resolved": "0.95 eV"}}}, "warnings": ["Under this face, Ga₂AsP's ordered cell has planes with unlike shares of As and P, where a random alloy's are alike. So its bare levels and the values belong to this ordering and ending, and needn't be the alloy's.", "Ga₂AsP is a small ordered cell, which stands for a crystal whose mixed atoms are usually disordered. Its gap and band edges may differ from a random one's by a few tenths of an eV.", "Nothing tests how far the two crystals would react in time, or whether this interface could be grown. Other faces, endings or oxygen contents can give very different values."], "caution": "Some of these results are doubtful; see the notes after them.", "substrate": {"formula": "TiO2", "space_group": "I4_1/amd", "lattice_lengths_A": [3.785, 3.785, 9.516], "face": "(112)", "cells_in_the_ending": 1, "outer_planes_before_relaxing": "O₂, Ti₂ at 1.0 Å, O₂ at 1.9 Å, O₂ at 2.3 Å", "on_the_relaxed_bare_face": "each element's outermost atom lies at a depth of 0.0 Å for O and 1.0 Å for Ti", "hse06_gap_eV": 3.59, "r2scan_rvv10_gap_without_spin_orbit_coupling_eV": 2.48, "spin_orbit_coupling_included": false, "bare_ionisation_energy_eV": 8.77, "bare_electron_affinity_eV": 5.18}, "film": {"formula": "Ga2AsP", "space_group": "P-4m2", "lattice_lengths_A": [3.912, 3.912, 5.561], "face": "(001)", "cells_in_the_ending": 2, "outer_planes_before_relaxing": "Ga, P₂ at 1.3 Å, Ga₂ at 2.7 Å", "on_the_relaxed_bare_face": "each element's outermost atom lies at a depth of 0.0 Å for Ga, 0.2 Å for P and 3.1 Å for As", "note": "The lattice lengths are the unstrained crystal's, and the bare levels the strained film's.", "hse06_gap_eV": 1.76, "r2scan_rvv10_gap_without_spin_orbit_coupling_eV": 1.45, "spin_orbit_coupling_included": true, "bare_ionisation_energy_eV": 4.96, "bare_electron_affinity_eV": 3.2}, "fit": "2 cells of Ga₂AsP(001) on 1 of TiO₂(112), with [110] along [1-10], in 29.2 Å² and 80 atoms; the film is strained by −1.3% and −3.2% in the plane and +2.2% along its normal", "values": {"valence_offset_eV": 3.32, "conduction_offset_eV": 1.48, "work_of_separation_J_per_m2": 0.67, "shortest_distance_across_A": 1.96, "interface_dipole_eV": -0.5, "alignment": "staggered (type II), with the lower conduction edge in TiO₂ and the higher valence edge in Ga₂AsP"}, "standard_errors": {"work_of_separation_J_per_m2": 0.01, "valence_offset_eV": 0.2, "conduction_offset_eV": 0.2, "interface_dipole_eV": 0.21}, "definitions": {"valence_offset_eV": "The film's valence edge less the substrate's.", "conduction_offset_eV": "The film's conduction edge less the substrate's.", "work_of_separation_J_per_m2": "The energy to part the interface into two relaxed slabs, with the film still strained.", "shortest_distance_across_A": "The shortest distance between an atom of the substrate and one of the film.", "interface_dipole_eV": "How far joining raises the film's levels against the substrate's, from where a common vacuum level puts them.", "standard_errors": "Rough allowances for tied endings, a field in a slab, charge in r²SCAN's bands or a semimetal's gap on the k-mesh. They aren't statistical, and leave out the method's own error."}, "search": ["the learned potential PET-MAD, with D3's dispersion, relaxed 32 placings of 2 pairs of endings, and has a work of separation of 0.71 J/m² for this one", "TiO₂ ends, before relaxing and in one cell of its face, in O₂, Ti₂ at 1.0 Å, O₂ at 1.9 Å, O₂ at 2.3 Å", "Ga₂AsP(001) is made neutral by a partly filled outer plane, and ends, before relaxing and in 2 cells of its face, in Ga, P₂ at 1.3 Å, Ga₂ at 2.7 Å", "Ga₂AsP's indices are on its ordered cell's axes, and its (001) is the (100) face of its parent zincblende"], "other_endings": ["in the same DFT with Ga₂AsP ending in Ga, As₂ at 1.4 Å, Ga₂ at 2.9 Å, which ranks 0.02 J/m² behind: valence offset +3.31 eV, conduction offset +1.48 eV, dipole −0.63 eV and work of separation 0.65 J/m², with a bare ionisation energy of 4.83 eV for Ga₂AsP and Ga–O nearest across (its joined cell's furthest atom, of Ga, moved 0.92 Å; less sure, for a field in a slab, charge in r²SCAN's own bands and a rearranged bare slab)", "another pair of endings ties with the first, in this ranking or in the potential's alone, so its values could have come first"], "bonding": "shortest distance across 1.96 Å (Ga–O, the film's atom first); contacts within 1.17 times their covalent radii and 0.7 Å of both atoms' shortest: Ga–O 3.4 per nm² at 1.96 Å", "structure": {"cell_A": [[5.353, 0.0, 0.0], [0.0, 5.459, 0.0], [0.0, 0.0, 53.76]], "symbols": "O O Ti Ti O O O O Ti Ti O O O O Ti Ti O O O O Ti Ti O O O O Ti Ti O O O O Ti Ti O O O O Ti Ti O O O O Ti Ti O O Ga As As Ga Ga P P Ga Ga As As Ga Ga P P Ga Ga As As Ga Ga P P Ga Ga As As Ga Ga P P Ga", "substrate_atoms": 48, "positions_from_the_learned_potential_A": [[4.09, 4.95, 6.62], [5.28, 2.22, 6.61], [4.23, 1.0, 7.6], [5.14, 3.73, 7.6], [0.07, 0.15, 8.59], [3.95, 2.88, 8.6], [1.33, 3.52, 8.86], [2.68, 0.79, 8.86], [1.42, 5.18, 9.88], [2.59, 2.45, 9.88], [2.69, 4.19, 10.85], [1.33, 1.46, 10.85], [3.99, 2.12, 11.23], [0.02, 4.85, 11.23], [4.01, 3.83, 12.19], [5.35, 1.1, 12.19], [5.35, 2.83, 13.17], [4.01, 0.1, 13.17], [1.34, 0.79, 13.56], [2.68, 3.52, 13.56], [1.34, 2.52, 14.53], [2.68, 5.25, 14.53], [2.68, 1.52, 15.5], [1.34, 4.25, 15.5], [4.01, 4.94, 15.89], [5.35, 2.21, 15.89], [4.01, 1.21, 16.86], [5.35, 3.94, 16.86], [5.35, 0.21, 17.83], [4.01, 2.94, 17.83], [1.34, 3.62, 18.22], [2.68, 0.9, 18.22], [1.34, 5.35, 19.19], [2.68, 2.62, 19.19], [2.71, 4.34, 20.19], [1.27, 1.62, 20.14], [3.98, 2.25, 20.6], [0.02, 4.97, 20.58], [4.06, 4.0, 21.52], [5.3, 1.27, 21.5], [5.27, 2.91, 22.63], [4.11, 0.19, 22.61], [1.42, 0.97, 22.69], [2.66, 3.65, 22.84], [1.4, 2.86, 23.85], [2.51, 0.05, 23.72], [2.54, 1.6, 24.82], [1.27, 4.46, 24.68], [4.58, 3.53, 47.15], [0.82, 5.14, 47.01], [2.98, 1.92, 47.01], [4.58, 0.8, 45.46], [1.9, 3.53, 45.45], [0.55, 2.17, 44.06], [3.25, 4.89, 44.06], [1.9, 0.8, 42.7], [4.58, 3.53, 42.7], [0.56, 4.89, 41.23], [3.24, 2.17, 41.23], [4.58, 0.8, 39.76], [1.9, 3.53, 39.76], [0.56, 2.17, 38.39], [3.24, 4.89, 38.39], [1.9, 0.8, 37.02], [4.58, 3.53, 37.02], [0.56, 4.89, 35.55], [3.24, 2.17, 35.55], [4.58, 0.8, 34.08], [1.9, 3.53, 34.08], [0.56, 2.17, 32.7], [3.24, 4.89, 32.7], [1.91, 0.81, 31.33], [4.57, 3.53, 31.3], [0.58, 4.9, 29.88], [3.21, 2.17, 29.87], [4.58, 0.79, 28.4], [1.89, 3.55, 28.35], [0.33, 2.34, 26.99], [3.45, 4.72, 26.99], [2.0, 0.91, 26.57]], "relaxed_positions_A": [[4.09, 4.95, 6.62], [5.28, 2.22, 6.61], [4.23, 1.0, 7.6], [5.14, 3.73, 7.6], [0.07, 0.15, 8.59], [3.95, 2.88, 8.6], [1.33, 3.52, 8.86], [2.68, 0.79, 8.86], [1.42, 5.18, 9.88], [2.59, 2.45, 9.88], [2.69, 4.19, 10.85], [1.33, 1.46, 10.85], [3.99, 2.12, 11.23], [0.02, 4.85, 11.23], [4.01, 3.83, 12.19], [5.35, 1.1, 12.19], [5.35, 2.83, 13.17], [4.01, 0.1, 13.17], [1.34, 0.79, 13.56], [2.68, 3.52, 13.56], [1.34, 2.52, 14.53], [2.68, 5.25, 14.53], [2.68, 1.52, 15.5], [1.34, 4.25, 15.5], [4.01, 4.94, 15.89], [5.35, 2.21, 15.89], [4.01, 1.21, 16.86], [5.35, 3.94, 16.86], [5.35, 0.21, 17.83], [4.01, 2.94, 17.83], [1.34, 3.62, 18.22], [2.68, 0.9, 18.22], [1.34, 5.35, 19.19], [2.68, 2.62, 19.19], [2.69, 4.35, 20.19], [1.29, 1.62, 20.14], [3.99, 2.27, 20.58], [0.01, 4.99, 20.57], [4.05, 4.02, 21.52], [5.32, 1.28, 21.5], [5.28, 2.93, 22.61], [4.11, 0.2, 22.6], [1.42, 0.97, 22.71], [2.67, 3.65, 22.84], [1.4, 2.87, 23.86], [2.53, 0.06, 23.73], [2.55, 1.61, 24.82], [1.28, 4.47, 24.69], [4.57, 3.53, 47.16], [0.81, 5.14, 47.03], [2.97, 1.92, 47.03], [4.57, 0.8, 45.48], [1.89, 3.53, 45.47], [0.54, 2.17, 44.08], [3.24, 4.89, 44.08], [1.89, 0.8, 42.72], [4.57, 3.53, 42.72], [0.55, 4.89, 41.25], [3.23, 2.16, 41.25], [4.57, 0.8, 39.78], [1.89, 3.53, 39.78], [0.55, 2.16, 38.41], [3.23, 4.89, 38.41], [1.89, 0.8, 37.04], [4.57, 3.53, 37.04], [0.55, 4.89, 35.56], [3.23, 2.16, 35.56], [4.57, 0.8, 34.09], [1.89, 3.53, 34.09], [0.55, 2.16, 32.72], [3.23, 4.89, 32.72], [1.89, 0.8, 31.36], [4.56, 3.53, 31.33], [0.58, 4.9, 29.9], [3.2, 2.16, 29.89], [4.57, 0.79, 28.42], [1.88, 3.54, 28.35], [0.32, 2.33, 26.99], [3.44, 4.73, 27.0], [1.98, 0.9, 26.56]], "largest_force_eV_per_A": 0.024}, "notes_on_the_results": {"known_limit": "Our DFT code often warns that a k-mesh, which is shifted off Γ, lacks the crystal's symmetry. For 107 bulk crystals with that warning, the HSE06 gaps were within 0.1 eV of VASP's. Its effect on the slabs is untested. ", "warnings": ["The slab of TiO₂ carries a field, by which its levels are put 0.22 eV lower at the interface than in its middle. The values are less sure for that.", "Ga₂AsP's bare levels, and so the dipole, are those of its partly filled plane, and may be far from a real surface's. So may the line-up, where the crystals hardly bond.", "In r²SCAN's narrower gaps the two crystals' bands overlap, so charge that passes between them may make the offsets too small."]}, "run_times": ["structure search with the learned potential PET-MAD and D3 (80 atoms): 147 s on 16 vCPUs (Intel Xeon).", "r²SCAN+rVV10 potentials and edges of a bulk crystal in our DFT code, 2 runs (4 to 6 atoms): 7 s each on 16 vCPUs (Intel Xeon).", "HSE06 band edges of a bulk crystal in our DFT code, 2 runs (4 to 6 atoms): 6 to 8 s each on 16 vCPUs (AMD EPYC).", "r²SCAN+rVV10 relaxation of a slab in our DFT code, 5 runs (32 to 80 atoms): 48 to 142 s each on 16 vCPUs (AMD EPYC).", "r²SCAN+rVV10 single point of a slab in our DFT code, 5 runs (32 to 80 atoms): 13 to 71 s each on 16 vCPUs (AMD EPYC, Intel Xeon)."]}